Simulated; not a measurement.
{"series": "A film of HfO₂, 8 cation planes thick, at the polar bulk's lattice, between W(110) electrodes", "what_changes": "the film's phase, on a face of the fluorite's cube", "about": "These values are gathered from the members' own records, and the series may have further members that aren't given here. A pair of members is compared in the methods that have both. The methods disagree on it if two put it in opposite orders, each by more than any stated margin, and it's otherwise too close to tell if one is within that margin. Signs are counted likewise. A percentage is null where the mean size is within the margin. Agreement between methods doesn't show that they're right.", "quantities": [{"quantity": "the mean of the two faces' electron barriers, with HSE06's band edges, in eV", "methods_and_checks": ["Each is a shorted, periodic stack at 0 K, relaxed in r²SCAN+rVV10 in VASP from one domain, with interfaces that the learned potential PET-MAD proposed. The other methods are single points on that structure. The electrodes are strained onto the film, by amounts and in cells that can differ between members. An alloy is one ordered arrangement. A stack with an electrode of pure Fe, Co or Ni has collinear spin, and any other has no spin, even if it's magnetic. A barrier is the distance from the Fermi level to the film's band edge, extrapolated to its outermost cations along the straight line of the electrostatic potential at its middle's atoms, whose slope is the field. In a polar (001) fluorite that line is fitted with a tail from each face, which falls to 31% a plane, so its field is the one that the middle would have without the faces' distortions. The values with HSE06's edges are r²SCAN+rVV10's, moved by HSE06's shift of the edge in the film's bulk, so for one bulk their changes are r²SCAN+rVV10's own. These ideal interfaces miss our marks against measured ones, which are rough, oxidised and full of defects. Our 52 barriers with HSE06's edges are a mean of 0.6 eV (28%) off, counting three that we couldn't calculate as wholly wrong, and their changes between electrodes 0.47 eV (94%), with 71% of signs right. In GaN the Fermi level always came out too near the valence band, by up to 1.2 eV. In our own tests, HSE06 in the whole stack differed from its edges alone by a mean of 0.15 eV, and by up to 0.7 (25%). An electrode twice as thick moved two stacks' barriers by up to 0.07 eV (3%), and Quantum ESPRESSO matched VASP's PBEsol barriers to a mean of 0.01 eV (under 1%). Faces of nearly the same energy can have very different barriers, and the search can miss a lower one. Between HfO₂, Hf₀.₅Zr₀.₅O₂ and ZrO₂ on one electrode, beyond the usual shift between those films, 30% of the barriers differed by over 0.25 eV (14% of their mean), and the worst by 2.5 eV, which can reverse the change on switching. So such a difference may come from the face that was found, and not from the film or electrode."], "members": [{"member": "monoclinic (P2₁/c)", "note": "The film is reconstructed at a face, which can move a barrier by several tenths of an eV. It has doubts on the k-mesh.", "HSE06's edges on r²SCAN+rVV10's line-up": 1.75}, {"member": "polar (Pca2₁)", "HSE06's edges on r²SCAN+rVV10's line-up": 2.55}, {"member": "tetragonal (P4₂/nmc)", "HSE06's edges on r²SCAN+rVV10's line-up": 1.8}]}, {"quantity": "the mean of the two faces' electron barriers, in eV", "methods_and_checks": ["Each is a shorted, periodic stack at 0 K, relaxed in r²SCAN+rVV10 in VASP from one domain, with interfaces that the learned potential PET-MAD proposed. The other methods are single points on that structure. The electrodes are strained onto the film, by amounts and in cells that can differ between members. An alloy is one ordered arrangement. A stack with an electrode of pure Fe, Co or Ni has collinear spin, and any other has no spin, even if it's magnetic. A barrier is the distance from the Fermi level to the film's band edge, extrapolated to its outermost cations along the straight line of the electrostatic potential at its middle's atoms, whose slope is the field. In a polar (001) fluorite that line is fitted with a tail from each face, which falls to 31% a plane, so its field is the one that the middle would have without the faces' distortions. These ideal interfaces miss our marks against measured ones, which are rough, oxidised and full of defects. Our 52 barriers with HSE06's edges are a mean of 0.6 eV (28%) off, counting three that we couldn't calculate as wholly wrong, and their changes between electrodes 0.47 eV (94%), with 71% of signs right. In GaN the Fermi level always came out too near the valence band, by up to 1.2 eV. In our own tests, HSE06 in the whole stack differed from its edges alone by a mean of 0.15 eV, and by up to 0.7 (25%). An electrode twice as thick moved two stacks' barriers by up to 0.07 eV (3%), and Quantum ESPRESSO matched VASP's PBEsol barriers to a mean of 0.01 eV (under 1%). Faces of nearly the same energy can have very different barriers, and the search can miss a lower one. Between HfO₂, Hf₀.₅Zr₀.₅O₂ and ZrO₂ on one electrode, beyond the usual shift between those films, 30% of the barriers differed by over 0.25 eV (14% of their mean), and the worst by 2.5 eV, which can reverse the change on switching. So such a difference may come from the face that was found, and not from the film or electrode."], "members": [{"member": "monoclinic (P2₁/c)", "note": "The film is reconstructed at a face, which can move a barrier by several tenths of an eV. It has doubts on the k-mesh.", "r²SCAN+rVV10": 1.35, "PBEsol": 1.04, "LDA": 1.0, "RPBE": 1.2, "TASK": 1.78}, {"member": "polar (Pca2₁)", "r²SCAN+rVV10": 2.12, "PBEsol": 1.83, "LDA": 1.74, "RPBE": 1.96, "TASK": 2.61}, {"member": "tetragonal (P4₂/nmc)", "r²SCAN+rVV10": 1.42, "PBEsol": 1.14, "LDA": 1.06, "RPBE": 1.31, "TASK": 1.81}], "agreement": {"margin": 0.05, "all methods": {"on_each_member's_sign": {"agree": 3, "disagree": 0}, "on_each_pair's_order": {"agree": 2, "disagree": 0, "too_close_to_tell": 1}}, "PBEsol against r²SCAN+rVV10": {"on_each_member's_sign": {"agree": 3, "disagree": 0}, "on_each_pair's_order": {"agree": 3, "disagree": 0}, "mean_difference": -0.293, "mean_absolute_difference_as_percent_of_the_mean_size": 18.0, "mean_absolute_difference_in_changes_between_members_as_percent_of_their_mean_size": 3.9}, "LDA against r²SCAN+rVV10": {"on_each_member's_sign": {"agree": 3, "disagree": 0}, "on_each_pair's_order": {"agree": 3, "disagree": 0}, "mean_difference": -0.363, "mean_absolute_difference_as_percent_of_the_mean_size": 22.3, "mean_absolute_difference_in_changes_between_members_as_percent_of_their_mean_size": 3.9}, "RPBE against r²SCAN+rVV10": {"on_each_member's_sign": {"agree": 3, "disagree": 0}, "on_each_pair's_order": {"agree": 3, "disagree": 0}, "mean_difference": -0.14, "mean_absolute_difference_as_percent_of_the_mean_size": 8.6, "mean_absolute_difference_in_changes_between_members_as_percent_of_their_mean_size": 6.5}, "TASK against r²SCAN+rVV10": {"on_each_member's_sign": {"agree": 3, "disagree": 0}, "on_each_pair's_order": {"agree": 2, "disagree": 0, "too_close_to_tell": 1}, "mean_difference": 0.437, "mean_absolute_difference_as_percent_of_the_mean_size": 26.8, "mean_absolute_difference_in_changes_between_members_as_percent_of_their_mean_size": 13.0}}}, {"quantity": "the energy over the polar capacitor's, in meV per formula unit", "methods_and_checks": ["Each is a shorted, periodic stack at 0 K, relaxed in r²SCAN+rVV10 in VASP from one domain, with interfaces that the learned potential PET-MAD proposed. The other methods are single points on that structure. The electrodes are strained onto the film, by amounts and in cells that can differ between members. An alloy is one ordered arrangement. A stack with an electrode of pure Fe, Co or Ni has collinear spin, and any other has no spin, even if it's magnetic. These energies have no measured values to be checked against. Faces of nearly the same energy can have very different barriers, and the search can miss a lower one. Between HfO₂, Hf₀.₅Zr₀.₅O₂ and ZrO₂ on one electrode, beyond the usual shift between those films, 30% of the barriers differed by over 0.25 eV (14% of their mean), and the worst by 2.5 eV, which can reverse the change on switching. So such a difference may come from the face that was found, and not from the film or electrode."], "members": [{"member": "monoclinic (P2₁/c)", "note": "The film is reconstructed at a face, which can move a barrier by several tenths of an eV. It has doubts on the k-mesh.", "r²SCAN+rVV10": 0.72, "PBEsol": -11.67, "LDA": -0.09, "RPBE": -56.26}, {"member": "tetragonal (P4₂/nmc)", "r²SCAN+rVV10": 87.48, "PBEsol": 79.39, "LDA": 71.94, "RPBE": 96.22}], "agreement": {"margin": 3.0, "all methods": {"on_each_member's_sign": {"agree": 1, "disagree": 0, "too_close_to_tell": 1}, "on_each_pair's_order": {"agree": 1, "disagree": 0}}, "PBEsol against r²SCAN+rVV10": {"on_each_member's_sign": {"agree": 1, "disagree": 0, "too_close_to_tell": 1}, "on_each_pair's_order": {"agree": 1, "disagree": 0}, "mean_difference": -10.2, "mean_absolute_difference_as_percent_of_the_mean_size": 23.2, "mean_absolute_difference_in_changes_between_members_as_percent_of_their_mean_size": 5.0}, "LDA against r²SCAN+rVV10": {"on_each_member's_sign": {"agree": 1, "disagree": 0, "too_close_to_tell": 1}, "on_each_pair's_order": {"agree": 1, "disagree": 0}, "mean_difference": -8.18, "mean_absolute_difference_as_percent_of_the_mean_size": 18.5, "mean_absolute_difference_in_changes_between_members_as_percent_of_their_mean_size": 17.0}, "RPBE against r²SCAN+rVV10": {"on_each_member's_sign": {"agree": 1, "disagree": 0, "too_close_to_tell": 1}, "on_each_pair's_order": {"agree": 1, "disagree": 0}, "mean_difference": -24.1, "mean_absolute_difference_as_percent_of_the_mean_size": 74.5, "mean_absolute_difference_in_changes_between_members_as_percent_of_their_mean_size": 75.7}}}]}